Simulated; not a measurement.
{"formula": "Cs3Na2TiP3", "space_group": "Cmce", "property": "Bader charges", "method": {"name": "r²SCAN+rVV10, with Bader's analysis of the density", "program": "our DFT code", "known_error": "In our tests on over 100 crystals, our DFT code's and VASP's mean charges of an element differed by 0.01 e in the median, and by about 0.3 e at most, in perchlorates, where our DFT code's match a calculation with all the electrons."}, "notes": ["Sites are numbered by element in the order of the structure's list, and are given only where an element's atoms differ by 0.05 e or more.", "A Bader charge is not an oxidation state: in a salt it's usually smaller, and in an alloy it also counts how the atoms share the space.", "Our own script averages the atoms' charges, and gives any maximum of the density on a bond between two like atoms of a non-metal or metalloid to those atoms.", "The remaining notes are on the crystal's structure and ground state.", "The gap in r²SCAN+rVV10 is typically 20 to 30% too narrow, by our tests."], "structure": {"cell": {"a": 19.983, "b": 6.76, "c": 15.952}, "sites": [["Cs", "8f", 0, 0.2051, 0.187], ["Cs", "16g", 0.1686, 0.2182, 0.8228], ["Na", "8d", 0.0787, 0, 0], ["Na", "8d", 0.2446, 0, 0], ["Ti", "8d", 0.4158, 0, 0], ["P", "8f", 0, 0.1888, 0.4208], ["P", "16g", 0.1529, 0.207, 0.5868]], "relaxed_in": "r²SCAN+rVV10", "starting_structure": "a guess, made by putting other elements into another crystal's structure, and relaxing or resizing it with learned potentials"}, "values": {"mean_charges_e": {"Cs": 0.69, "Na": 0.8, "Ti": 1.56, "P": -1.74}, "charges_of_unlike_sites_e": {"P1": -1.67, "P2": -1.77}, "mean_basin_volumes_Å3": {"Cs": 38.5, "Na": 9.8, "Ti": 11.5, "P": 40.9}}, "ground_state": {"method": "r²SCAN+rVV10", "program": "our DFT code", "energy_above_hull_meV_per_atom": 0, "magnetic_order": "none"}, "run_times": {"this_property": ["Our DFT code, r²SCAN+rVV10 single point with Bader charges (36 atoms, 48 k-points): 47 s on 16 vCPUs (Intel Xeon)."]}}